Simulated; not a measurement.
{"formula": "PdV2Te6", "space_group": "C2/m", "property": "orbital make-up of the electronic states", "method": {"name": "r²SCAN+rVV10, with Löwdin's projections of the states", "program": "our DFT code", "known_error": "In our tests on 61 crystals, our DFT code and VASP agreed within 0.05 eV on a centre and 1 point on a share nine times in ten, but another choice of orbitals often changes a share by 10 to 60% of itself, and typically moves a centre by 0.1 eV, or by 0.3 for an early metal's d and 0.7 for a metal's p."}, "notes": ["Our DFT code projects the states on free atoms' orbitals, made orthogonal by Löwdin's method, and our own script averages over energy, so counts and shares are approximate.", "A shell's centre is the mean energy of the middle 80% of its filled states, over all its element's atoms, and its marks are the means around their 10% and 90% points. Its count includes its share of the bonds, so a formally empty shell has one too.", "Energies are from the Fermi level, and states are counted down to −12 eV, or −17 for V 3d, Te 5s and Te 5p. A shell may have gaps between its marks, so its centre is a mean and needn't be a level. Weight in a distant band can pull a mark far out, and the centre too.", "Densities of states are of both spins, and are converged to about 5%, except beside narrow peaks and in dips. Those at the Fermi level are averaged over about 0.1 eV, so beside a steep edge they take in its tail.", "The rest of the states lies in shells that aren't named, such as most elements' outer s, or in no orbital, as between the atoms. Most metals' empty p shells aren't projected on, so their neighbours' counts and shares take in part of that weight.", "These states are calculated without spin–orbit coupling, which would split Te 5p."], "caution": "The crystal's structure or ground state is in some doubt; see the notes after the results.", "structure": {"cell": {"a": 13.489, "b": 3.439, "c": 11.024, "beta": 116.4}, "sites": [["Pd", "2a", 0, 0, 0], ["V", "4i", 0.3272, 0, 0.7111], ["Te", "4i", 0.0036, 0, 0.2404], ["Te", "4i", 0.2156, 0, 0.1275], ["Te", "4i", 0.3354, 0, 0.4568]], "relaxed_in": "r²SCAN+rVV10", "starting_structure": "a guess, made by putting other elements into a structure that a learned potential had relaxed, and scaling its cell"}, "values": {"filled_shells": {"Pd 4d": {"electrons_per_atom": 9.2, "centre_eV": -3.16, "lower_mark_eV": -4.9, "upper_mark_eV": -1.6}, "V 3d": {"electrons_per_atom": 4.0, "centre_eV": -1.76, "lower_mark_eV": -5.0, "upper_mark_eV": -0.4}, "Te 5s": {"electrons_per_atom": 1.9, "centre_eV": -11.46, "lower_mark_eV": -12.7, "upper_mark_eV": -7.2}, "Te 5p": {"electrons_per_atom": 4.2, "centre_eV": -3.16, "lower_mark_eV": -5.5, "upper_mark_eV": -0.9}}, "states_at_the_fermi_level_per_eV_per_atom": 0.27, "mean_states_per_eV_per_atom_in_ranges_from_the_fermi_level": {"−1.5 to 0 eV": 0.79, "−0.3 to 0 eV": 0.46, "0 to 0.3 eV": 0.23, "0 to 1.5 eV": 0.62}, "shares_at_the_fermi_level_percent": {"Te 5p": 45, "V 3d": 45, "Pd 4d": 4, "Te 5s": 1, "the rest": 4}, "states_at_the_fermi_level_per_eV_per_atom_of_its_element": {"Pd 4d": 0.1, "V 3d": 0.55, "Te 5s": 0.004, "Te 5p": 0.19}}, "ground_state": {"method": "r²SCAN+rVV10", "program": "our DFT code", "energy_above_hull_meV_per_atom": 156, "magnetic_order": "antiferromagnetic"}, "notes_on_the_results": {"notes": ["Within 1.5 eV of the Fermi level the density of states, per eV and atom and averaged over about 0.1 eV, is highest (1.21) at −1.20 eV. Within 1.5 eV of the Fermi level it is lowest (0.22) at +0.15 eV.", "The remaining notes are on the crystal's structure and ground state.", "DFT often gives a metal weak moments that the real one lacks, so this one's may not be real."]}, "run_times": {"this_property": ["Our DFT code, r²SCAN+rVV10 single point with density of states (9 atoms, 11×11×11 k-mesh, 20×20×20 k-mesh for the density of states, spin-polarised): 11 min on 16 vCPUs (AMD EPYC)."]}}